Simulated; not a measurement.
{"formula": "Sc4Mg3In", "space_group": "I4/mmm", "property": "magnetic ground state among collinear orders", "method": {"name": "r²SCAN", "program": "dft", "known_error": "On metals with no moment on V to Ni or in an f shell in our tests, it told rightly whether a magnet has a net moment or is an antiferromagnet in 4 of 7, gave moments to 7 of 18 that have no magnetic order, and made weak magnets' moments several times too large. Its competing phases and elements may have used any of our builds. Put on one zero, their energies agreed within 0.13 meV per atom in nine of ten, but about one magnetic run in fifty ended in another state."}, "notes": ["The moments are spins alone, and a site's is that within a sphere whose radius is about 0.4 of its atom's shortest bond."], "caution": "Some of these results are doubtful; see the notes after them.", "values": {"magnetic_order": "antiferromagnetic", "kind_of_order_is_decided_in_this_method": true, "net_moment_μB_per_formula_unit": 0.0, "site_moments_μB": {"Sc": [0.21, -0.21]}, "list_of_orders": [{"order": "the ground state's order (spins opposed in all of the Sc–Sc pairs at 3.54 Å, none at 3.56 Å and all at 3.66 Å)", "energy_meV_per_magnetic_atom": -6.1}, {"order": "spins opposed in all of the Sc–Sc pairs at 3.54 Å, none at 3.56 Å and none at 3.66 Å", "energy_meV_per_magnetic_atom": -5.9}, {"order": "spins opposed in all of the Sc–Sc pairs at 3.54 Å, half at 3.56 Å and none at 3.66 Å", "energy_meV_per_magnetic_atom": -5.7}, {"order": "spins opposed in none of the Sc–Sc pairs at 3.54 Å, half at 3.56 Å and none at 3.66 Å", "energy_meV_per_magnetic_atom": -3.5}, {"order": "no moments", "energy_meV_per_magnetic_atom": 0}]}, "structure": {"cell": {"a": 4.999, "c": 14.58}, "sites": [["Sc", "8g", 0, 0.5, 0.1267], ["Mg", "2a", 0, 0, 0], ["Mg", "4e", 0, 0, 0.2478], ["In", "2b", 0, 0, 0.5]], "relaxed_in": "r²SCAN", "starting_structure": "a guess, made by putting other elements into another crystal's structure, and relaxing or resizing it with learned potentials"}, "ground_state": {"method": "r²SCAN", "program": "dft", "energy_above_hull_meV_per_atom": 4}, "notes_on_the_results": {"notes": ["By their coarse meshes of k-points, the list's energies can be several meV off.", "Spins are parallel out to 3.54 Å, and opposed in all of the Sc–Sc pairs at 3.60 Å and in all at 3.69 Å. The spins form alternating (001) layers, 3.7 Å apart. DFT often gives a metal weak moments that the real one lacks, so this one's may not be real.", "This is the lowest state found from 14 collinear starts. The list's distances and energies, per Sc, are from rougher runs with fewer k-points, on the structure relaxed from parallel spins. With the two compared states relaxed and with the full k-points, this state lies 6.3 meV per Sc below the state without moments. The list leaves out further states, from −0.8 up."]}}